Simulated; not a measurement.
{"series": "Adsorption of Zr(NMe2)4 on hydroxylated (0001) faces of semiconductors", "what_changes": "the compound", "about": "These values are gathered from the members' own records, and the series may have further members that aren't given here. A pair of members is compared in the methods that have both. The methods disagree on it if two put it in opposite orders, each by more than any stated margin, and it's otherwise too close to tell if one is within that margin. Signs are counted likewise. A percentage is null where the mean size is within the margin. Agreement between methods doesn't show that they're right.", "quantities": [{"quantity": "adsorption energy, in eV", "methods_and_checks": ["Plane-wave PAW DFT, with one adsorbate in a periodic slab's cell. A learned potential proposed the poses, r²SCAN+rVV10 relaxed the best, and the other functionals took its lowest structure, which they relaxed again on metals and left as it was elsewhere, so another form may be lower in them. Each value is for the lowest structure found in which the adsorbate stays whole, counted from the clean slab and the free adsorbate, and is negative for binding. A member that reacted in every start, or in effect in its lowest structure, is missing. Reactions weren't searched for and no barrier was calculated, so a member with no remark on a lower product may be only metastable too. Members can also differ in their cell, as each one's coverage shows, and unlike surfaces in their slab's thickness and in how fully they're ended."], "members": [{"member": "4H-SiC(0001), with one OH on each top Si atom", "note": "1.0 per nm²; Zr bonded to the surface's O at 2.57 Å, hydrogen-bonded; without the slab its periodic images attract it by 0.12 eV in r²SCAN+rVV10; the search also met a lower product of a reaction, at -2.74 eV in r²SCAN+rVV10; its class is unchecked against measurements", "r²SCAN+rVV10": -1.08, "rev-vdW-DF2": -0.84, "RPBE-D3": -0.8, "HSE06-D3": -0.98, "ωB97M-V": -1.01}, {"member": "GaN(0001), with OH on three in four of the top Ga atoms and H₂O on the rest", "note": "1.0 per nm²; Zr bonded to the surface's O at 2.35 Å, hydrogen-bonded; counted from a metastable form of the clean slab; the search also met a lower product of a reaction, at -3.38 eV in r²SCAN+rVV10; its class is unchecked against measurements", "r²SCAN+rVV10": -1.27, "rev-vdW-DF2": -0.98, "RPBE-D3": -1.02, "HSE06-D3": -1.19, "ωB97M-V": -1.1}, {"member": "hydroxylated wurtzite ZnO(0001), with 5.6 bridging OH per nm²", "note": "0.9 per nm²; Zr bonded to the surface's O at 2.24 Å, with 6 Zn–O bonds of the slab opened; its class is unchecked against measurements", "r²SCAN+rVV10": -3.35, "rev-vdW-DF2": -2.7, "RPBE-D3": -3.31, "HSE06-D3": -3.29, "ωB97M-V": -3.49}], "agreement": {"margin": 0.05, "all methods": {"on_each_member's_sign": {"agree": 3, "disagree": 0}, "on_each_pair's_order": {"agree": 3, "disagree": 0}}, "rev-vdW-DF2 against r²SCAN+rVV10": {"on_each_member's_sign": {"agree": 3, "disagree": 0}, "on_each_pair's_order": {"agree": 3, "disagree": 0}, "mean_difference": 0.393, "mean_absolute_difference_as_percent_of_the_mean_size": 20.7, "mean_absolute_difference_in_changes_between_members_as_percent_of_their_mean_size": 18.1}, "RPBE-D3 against r²SCAN+rVV10": {"on_each_member's_sign": {"agree": 3, "disagree": 0}, "on_each_pair's_order": {"agree": 3, "disagree": 0}, "mean_difference": 0.19, "mean_absolute_difference_as_percent_of_the_mean_size": 10.0, "mean_absolute_difference_in_changes_between_members_as_percent_of_their_mean_size": 10.6}, "HSE06-D3 against r²SCAN+rVV10": {"on_each_member's_sign": {"agree": 3, "disagree": 0}, "on_each_pair's_order": {"agree": 3, "disagree": 0}, "mean_difference": 0.08, "mean_absolute_difference_as_percent_of_the_mean_size": 4.2, "mean_absolute_difference_in_changes_between_members_as_percent_of_their_mean_size": 1.8}, "ωB97M-V against r²SCAN+rVV10": {"on_each_member's_sign": {"agree": 3, "disagree": 0}, "on_each_pair's_order": {"agree": 3, "disagree": 0}, "mean_difference": 0.0333, "mean_absolute_difference_as_percent_of_the_mean_size": 6.7, "mean_absolute_difference_in_changes_between_members_as_percent_of_their_mean_size": 13.7}}}]}